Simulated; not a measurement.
{"material": "Fm-3m K₂PdCl₆(100) on Pnma CaSc₂O₄(001)", "family": "junctions of semiconductors and insulators", "design": {"substrate": "CaSc2O4", "film": "K2PdCl6", "fit": 1}, "method": "One abrupt interface between two stoichiometric slabs in vacuum, at 0 K, with the film strained to the substrate. Indices are on the axes of each space group's standard setting. Each crystal was relaxed beforehand in r²SCAN+rVV10 in VASP. The learned potential PET-MAD ranked its faces and endings, and with D3 chose the arrangement, and but for magnetic metals and some other magnets set the film's thinning and inner displacements and each slab's far face, which DFT holds as they are. r²SCAN+rVV10 in our DFT code (PAW, 480 eV, dipole correction) relaxed up to 6 Å on each side of the interface, and the same atoms of each slab alone, for up to three pairs of endings. The values are those of the pair with the highest work of separation less the cost of its two cuts, which is the potential's less what the bare slabs gain in DFT. Band edges are those of the unstrained bulk crystals in HSE06, plus any spin–orbit shift from r²SCAN in VASP, lined up by the atoms' potentials in each slab's middle, and followed to the interface along any field there.", "check_against_measurements": {"summary": "The valence offsets were compared with published measurements on 103 pairs, whatever face was measured, and the conduction offsets on 40, many of them derived from measured gaps. They were 0.91 and 0.93 eV off (root mean square). Half of the valence offsets were within 0.38 eV, but 19 missed by over 1 eV, and the worst by 3.9 eV. Sorted afterwards, those with a face that is said to be made neutral by a partly filled plane, or with a warning of a field, did no better than predicting no change, and those with a gap of over 6 eV were about 1.2 eV off. The work and the dipole are unchecked. About a fifth of the library was added after this comparison: most of its magnets, ordered alloys and semimetals, every crystal of over 24 atoms, and those with Pr, Nd or a noble gas.", "properties": {"valence offset": {"bar": "missed, with a mean error in a change of 0.92 eV, against a bar of 0.35 and 1.76 for predicting no change", "least_change_taken_as_resolved": "0.95 eV"}, "conduction offset": {"bar": "missed, with a mean error in a change of 0.70 eV, against a bar of 0.35 and 1.42 for predicting no change", "least_change_taken_as_resolved": "0.95 eV"}}}, "known_limit": "Our DFT code often warns that a k-mesh, which is shifted off Γ, lacks the crystal's symmetry. For 107 bulk crystals with that warning, the HSE06 gaps were within 0.1 eV of VASP's. Its effect on the slabs is untested.", "warnings": ["Only those faces of CaSc₂O₄ that have small cells were tried, so it may have one of lower energy.", "Nothing tests how far the two crystals would react in time, or whether this interface could be grown. Other faces, endings or oxygen contents can give very different values."], "caution": "Some of these results are doubtful; see the notes after them.", "substrate": {"formula": "CaSc2O4", "space_group": "Pnma", "lattice_lengths_A": [9.422, 3.139, 11.103], "face": "(001)", "cells_in_the_ending": 1, "outer_planes_before_relaxing": "O, CaO at 0.6 Å, Sc₂ at 1.2 Å, O at 1.6 Å", "on_the_relaxed_bare_face": "each element's outermost atom lies at a depth of 0.0 Å for O, 0.8 Å for Ca and 0.9 Å for Sc", "hse06_gap_eV": 5.2, "r2scan_rvv10_gap_without_spin_orbit_coupling_eV": 3.99, "spin_orbit_coupling_included": false, "bare_ionisation_energy_eV": 6.77, "bare_electron_affinity_eV": 1.58}, "film": {"formula": "K2PdCl6", "space_group": "Fm-3m", "lattice_lengths_A": [9.62, 9.62, 9.62], "face": "(100)", "cells_in_the_ending": 1, "outer_planes_before_relaxing": "KCl, PdCl₄ at 2.4 Å (the cut goes through a plane of K₂Cl₂, and leaves it partly filled, with KCl)", "on_the_relaxed_bare_face": "each element's outermost atom lies at a depth of 0.0 Å for Cl, 0.4 Å for K and 2.3 Å for Pd", "note": "The lattice lengths are the unstrained crystal's, and the bare levels the strained film's.", "hse06_gap_eV": 2.14, "r2scan_rvv10_gap_without_spin_orbit_coupling_eV": 1.23, "spin_orbit_coupling_included": true, "bare_ionisation_energy_eV": 6.62, "bare_electron_affinity_eV": 4.48}, "fit": "2 cells of K₂PdCl₆(100) on 3 of CaSc₂O₄(001), with [010] along [010], in 88.7 Å² and 258 atoms; the film is strained by −2.1% and −2.1% in the plane and +2.2% along its normal", "values": {"valence_offset_eV": -0.43, "conduction_offset_eV": -3.49, "work_of_separation_J_per_m2": 0.34, "shortest_distance_across_A": 2.59, "interface_dipole_eV": -0.59, "alignment": "staggered (type II), with the lower conduction edge in K₂PdCl₆ and the higher valence edge in CaSc₂O₄"}, "standard_errors": {}, "definitions": {"valence_offset_eV": "The film's valence edge less the substrate's.", "conduction_offset_eV": "The film's conduction edge less the substrate's.", "work_of_separation_J_per_m2": "The energy to part the interface into two relaxed slabs, with the film still strained.", "shortest_distance_across_A": "The shortest distance between an atom of the substrate and one of the film.", "interface_dipole_eV": "How far joining raises the film's levels against the substrate's, from where a common vacuum level puts them."}, "search": ["the learned potential PET-MAD, with D3's dispersion, relaxed 32 placings, and has a work of separation of 0.47 J/m² for this one", "CaSc₂O₄ ends, before relaxing and in one cell of its face, in O, CaO at 0.6 Å, Sc₂ at 1.2 Å, O at 1.6 Å", "K₂PdCl₆ ends, before relaxing and in one cell of its face, in KCl, PdCl₄ at 2.4 Å (the cut goes through a plane of K₂Cl₂, and leaves it partly filled, with KCl)"], "other_endings": [], "bonding": "shortest distance across 2.59 Å (K–O, the film's atom first); contacts within 1.17 times their covalent radii and 0.7 Å of both atoms' shortest: K–O 2.3 per nm² at 2.59–2.90 Å, Cl–Ca 2.3 per nm² at 2.89–2.95 Å, K–Sc 1.1 per nm² at 3.65 Å", "structure": {"cell_A": [[9.418, 0.0, 0.0], [0.0, 9.422, 0.0], [0.0, 0.0, 61.44]], "symbols": "O O Ca Sc Sc O O O O Sc Sc Ca O O O O Ca Sc Sc O O O O Sc Sc Ca O O O O Ca Sc Sc O O O O Sc Sc Ca O O O O Ca Sc Sc O O O O Sc Sc Ca O O O O Ca Sc Sc O O O O Sc Sc Ca O O O O Ca Sc Sc O O O O Sc Sc Ca O O O O Ca Sc Sc O O O O Sc Sc Ca O O O O Ca Sc Sc O O O O Sc Sc Ca O O O O Ca Sc Sc O O O O Sc Sc Ca O O O O Ca Sc Sc O O O O Sc Sc Ca O O O O Ca Sc Sc O O O O Sc Sc Ca O O O O Ca Sc Sc O O O O Sc Sc Ca O O K Cl Pd Cl Cl Cl Cl Cl K K Cl Pd Cl Cl Cl Cl Cl K K Cl Pd Cl Cl Cl Cl Cl K K Cl Pd Cl Cl Cl Cl Cl K K Cl Pd Cl Cl Cl Cl Cl K K Cl Pd Cl Cl Cl Cl Cl K K Cl Pd Cl Cl Cl Cl Cl K K Cl Pd Cl Cl Cl Cl Cl K K Cl Pd Cl Cl Cl Cl Cl K K Cl Pd Cl Cl Cl Cl Cl K", "substrate_atoms": 168, "positions_from_the_learned_potential_A": [[2.36, 0.22, 6.98], [0.79, 6.76, 7.56], [2.36, 2.31, 7.73], [2.36, 5.64, 8.04], [0.79, 8.82, 7.89], [0.79, 4.05, 8.09], [0.79, 1.34, 9.08], [2.36, 8.34, 9.51], [2.36, 5.46, 10.03], [2.36, 0.75, 10.43], [0.79, 4.04, 10.44], [0.78, 7.19, 10.82], [2.36, 2.82, 11.12], [0.79, 0.24, 11.64], [0.78, 4.91, 12.33], [2.35, 7.46, 12.81], [0.78, 2.41, 13.03], [0.78, 8.75, 13.48], [2.35, 5.46, 13.54], [2.35, 0.75, 13.88], [2.35, 3.54, 14.47], [0.78, 5.88, 14.99], [0.78, 8.67, 15.57], [0.78, 3.96, 15.92], [2.35, 0.67, 15.97], [2.35, 7.01, 16.43], [0.78, 1.96, 16.64], [2.35, 4.51, 17.13], [2.35, 9.23, 17.88], [0.78, 6.67, 18.36], [2.35, 2.3, 18.58], [2.35, 5.38, 19.03], [0.78, 8.67, 19.09], [0.78, 3.96, 19.44], [0.78, 1.17, 20.02], [2.35, 8.25, 20.54], [2.35, 5.47, 21.12], [2.35, 0.75, 21.47], [0.78, 4.04, 21.52], [0.78, 7.12, 21.98], [2.35, 2.75, 22.2], [0.78, 0.2, 22.68], [0.78, 4.96, 23.36], [2.35, 7.51, 23.87], [0.79, 2.46, 24.16], [0.79, 8.72, 24.59], [2.34, 5.47, 24.58], [2.38, 0.74, 24.96], [2.35, 3.62, 25.45], [0.79, 6.01, 25.96], [0.78, 8.74, 26.72], [0.77, 4.05, 27.1], [2.35, 0.85, 26.97], [2.33, 6.97, 27.4], [0.78, 1.99, 27.46], [2.38, 4.81, 28.01], [5.5, 0.22, 6.98], [3.93, 6.76, 7.56], [5.5, 2.31, 7.73], [5.5, 5.64, 8.04], [3.93, 8.82, 7.89], [3.93, 4.05, 8.09], [3.93, 1.34, 9.08], [5.49, 8.34, 9.51], [5.5, 5.46, 10.03], [5.5, 0.75, 10.43], [3.93, 4.04, 10.44], [3.92, 7.19, 10.82], [5.49, 2.82, 11.12], [3.93, 0.24, 11.64], [3.92, 4.91, 12.33], [5.49, 7.46, 12.81], [3.92, 2.41, 13.03], [3.92, 8.75, 13.48], [5.49, 5.46, 13.54], [5.49, 0.75, 13.88], [5.49, 3.54, 14.47], [3.92, 5.88, 14.99], [3.92, 8.67, 15.57], [3.92, 3.96, 15.92], [5.49, 0.67, 15.97], [5.49, 7.01, 16.43], [3.92, 1.96, 16.64], [5.49, 4.51, 17.13], [5.49, 9.23, 17.88], [3.92, 6.67, 18.36], [5.49, 2.3, 18.58], [5.49, 5.38, 19.03], [3.92, 8.67, 19.09], [3.92, 3.96, 19.44], [3.92, 1.17, 20.02], [5.49, 8.25, 20.54], [5.49, 5.47, 21.12], [5.49, 0.75, 21.47], [3.92, 4.04, 21.52], [3.92, 7.12, 21.98], [5.49, 2.75, 22.2], [3.92, 0.2, 22.68], [3.92, 4.97, 23.35], [5.5, 7.52, 23.87], [3.92, 2.43, 24.17], [3.92, 8.73, 24.6], [5.49, 5.47, 24.56], [5.5, 0.71, 25.02], [5.48, 3.63, 25.45], [3.92, 6.05, 25.92], [3.92, 8.72, 26.92], [3.92, 4.08, 26.98], [5.49, 0.89, 27.03], [5.49, 6.99, 27.31], [3.9, 2.04, 27.34], [5.44, 4.88, 28.03], [8.64, 0.22, 6.98], [7.06, 6.76, 7.56], [8.64, 2.31, 7.73], [8.63, 5.64, 8.04], [7.07, 8.82, 7.89], [7.07, 4.05, 8.09], [7.07, 1.34, 9.08], [8.63, 8.34, 9.51], [8.63, 5.46, 10.03], [8.63, 0.75, 10.43], [7.07, 4.04, 10.44], [7.06, 7.19, 10.82], [8.63, 2.82, 11.12], [7.07, 0.24, 11.64], [7.06, 4.91, 12.33], [8.63, 7.46, 12.81], [7.06, 2.41, 13.03], [7.06, 8.75, 13.48], [8.63, 5.46, 13.54], [8.63, 0.75, 13.88], [8.63, 3.54, 14.47], [7.06, 5.88, 14.99], [7.06, 8.67, 15.57], [7.06, 3.96, 15.92], [8.63, 0.67, 15.97], [8.63, 7.01, 16.43], [7.06, 1.96, 16.64], [8.63, 4.51, 17.13], [8.63, 9.23, 17.88], [7.06, 6.67, 18.36], [8.63, 2.3, 18.58], [8.63, 5.38, 19.03], [7.06, 8.67, 19.09], [7.06, 3.96, 19.44], [7.06, 1.17, 20.02], [8.63, 8.25, 20.54], [8.63, 5.47, 21.12], [8.63, 0.75, 21.47], [7.06, 4.04, 21.52], [7.06, 7.12, 21.98], [8.63, 2.75, 22.2], [7.06, 0.2, 22.68], [7.07, 4.96, 23.36], [8.62, 7.51, 23.88], [7.06, 2.47, 24.2], [7.06, 8.74, 24.58], [8.63, 5.46, 24.6], [8.61, 0.74, 24.94], [8.64, 3.61, 25.47], [7.06, 6.03, 25.95], [7.08, 8.73, 26.97], [7.04, 4.08, 27.11], [8.64, 0.86, 26.92], [8.66, 6.95, 27.42], [7.08, 2.03, 27.34], [8.62, 4.82, 28.01], [7.92, 9.33, 54.06], [5.56, 2.25, 54.46], [5.56, 2.25, 52.12], [3.17, 6.97, 52.08], [7.96, 6.96, 52.09], [5.58, 4.57, 52.09], [5.55, 9.36, 52.08], [5.56, 2.26, 49.8], [3.21, 9.32, 49.63], [7.91, 9.32, 49.56], [5.56, 6.97, 49.46], [5.57, 6.97, 47.13], [7.88, 6.96, 47.13], [3.25, 6.98, 47.13], [5.57, 9.28, 47.13], [5.55, 4.65, 47.13], [5.56, 6.97, 44.8], [7.92, 9.32, 44.68], [3.21, 9.32, 44.67], [5.57, 2.26, 44.54], [5.57, 2.26, 42.22], [3.17, 6.96, 42.21], [7.96, 6.98, 42.22], [5.57, 4.57, 42.22], [5.55, 9.36, 42.22], [5.56, 2.26, 39.89], [3.21, 9.32, 39.76], [7.92, 9.32, 39.76], [5.57, 6.97, 39.63], [5.57, 6.97, 37.3], [7.88, 6.96, 37.3], [3.25, 6.98, 37.3], [5.57, 9.28, 37.3], [5.55, 4.65, 37.3], [5.56, 6.96, 34.97], [7.92, 9.3, 34.97], [3.2, 9.27, 34.84], [5.51, 2.22, 34.81], [5.57, 2.21, 32.5], [3.15, 7.06, 31.83], [7.93, 6.95, 31.94], [5.56, 4.54, 32.55], [5.62, 9.31, 32.56], [0.79, 7.79, 29.6], [7.96, 0.27, 30.63], [3.21, 4.62, 54.06], [0.86, 6.97, 54.46], [0.86, 6.97, 52.12], [7.88, 2.26, 52.08], [3.25, 2.25, 52.09], [0.87, 9.28, 52.09], [0.84, 4.65, 52.08], [0.86, 6.97, 49.8], [7.92, 4.61, 49.63], [3.2, 4.61, 49.56], [0.85, 2.26, 49.46], [0.86, 2.26, 47.13], [3.17, 2.25, 47.13], [7.96, 2.27, 47.13], [0.86, 4.57, 47.13], [0.85, 9.36, 47.13], [0.86, 2.26, 44.8], [3.21, 4.61, 44.68], [7.92, 4.61, 44.67], [0.86, 6.97, 44.54], [0.86, 6.97, 42.22], [7.88, 2.25, 42.21], [3.25, 2.27, 42.22], [0.86, 9.28, 42.22], [0.85, 4.65, 42.22], [0.86, 6.97, 39.89], [7.92, 4.61, 39.76], [3.21, 4.61, 39.76], [0.86, 2.26, 39.63], [0.86, 2.26, 37.3], [3.17, 2.25, 37.3], [7.96, 2.27, 37.3], [0.86, 4.57, 37.3], [0.85, 9.36, 37.3], [0.87, 2.28, 34.97], [3.27, 4.52, 34.93], [7.84, 4.58, 34.93], [0.89, 6.47, 34.16], [0.83, 7.0, 31.93], [7.89, 2.36, 32.63], [3.25, 2.17, 32.45], [0.82, 9.24, 32.58], [0.77, 4.76, 31.35], [5.63, 2.07, 30.12], [3.58, 4.38, 30.34]], "relaxed_positions_A": [[2.36, 0.22, 6.98], [0.79, 6.76, 7.56], [2.36, 2.31, 7.73], [2.36, 5.64, 8.04], [0.79, 8.82, 7.89], [0.79, 4.05, 8.09], [0.79, 1.34, 9.08], [2.36, 8.34, 9.51], [2.36, 5.46, 10.03], [2.36, 0.75, 10.43], [0.79, 4.04, 10.44], [0.78, 7.19, 10.82], [2.36, 2.82, 11.12], [0.79, 0.24, 11.64], [0.78, 4.91, 12.33], [2.35, 7.46, 12.81], [0.78, 2.41, 13.03], [0.78, 8.75, 13.48], [2.35, 5.46, 13.54], [2.35, 0.75, 13.88], [2.35, 3.54, 14.47], [0.78, 5.88, 14.99], [0.78, 8.67, 15.57], [0.78, 3.96, 15.92], [2.35, 0.67, 15.97], [2.35, 7.01, 16.43], [0.78, 1.96, 16.64], [2.35, 4.51, 17.13], [2.35, 9.23, 17.88], [0.78, 6.67, 18.36], [2.35, 2.3, 18.58], [2.35, 5.38, 19.03], [0.78, 8.67, 19.09], [0.78, 3.96, 19.44], [0.78, 1.17, 20.02], [2.35, 8.25, 20.54], [2.35, 5.47, 21.12], [2.35, 0.75, 21.47], [0.78, 4.04, 21.52], [0.78, 7.12, 21.98], [2.35, 2.75, 22.2], [0.78, 0.2, 22.68], [0.77, 4.95, 23.38], [2.35, 7.51, 23.9], [0.78, 2.47, 24.15], [0.78, 8.74, 24.58], [2.34, 5.46, 24.58], [2.36, 0.75, 24.98], [2.35, 3.6, 25.48], [0.78, 5.99, 25.97], [0.77, 8.74, 26.78], [0.77, 4.04, 27.11], [2.35, 0.86, 26.98], [2.33, 6.96, 27.35], [0.77, 1.99, 27.51], [2.38, 4.83, 28.04], [5.5, 0.22, 6.98], [3.93, 6.76, 7.56], [5.5, 2.31, 7.73], [5.5, 5.64, 8.04], [3.93, 8.82, 7.89], [3.93, 4.05, 8.09], [3.93, 1.34, 9.08], [5.49, 8.34, 9.51], [5.5, 5.46, 10.03], [5.5, 0.75, 10.43], [3.93, 4.04, 10.44], [3.92, 7.19, 10.82], [5.49, 2.82, 11.12], [3.93, 0.24, 11.64], [3.92, 4.91, 12.33], [5.49, 7.46, 12.81], [3.92, 2.41, 13.03], [3.92, 8.75, 13.48], [5.49, 5.46, 13.54], [5.49, 0.75, 13.88], [5.49, 3.54, 14.47], [3.92, 5.88, 14.99], [3.92, 8.67, 15.57], [3.92, 3.96, 15.92], [5.49, 0.67, 15.97], [5.49, 7.01, 16.43], [3.92, 1.96, 16.64], [5.49, 4.51, 17.13], [5.49, 9.23, 17.88], [3.92, 6.67, 18.36], [5.49, 2.3, 18.58], [5.49, 5.38, 19.03], [3.92, 8.67, 19.09], [3.92, 3.96, 19.44], [3.92, 1.17, 20.02], [5.49, 8.25, 20.54], [5.49, 5.47, 21.12], [5.49, 0.75, 21.47], [3.92, 4.04, 21.52], [3.92, 7.12, 21.98], [5.49, 2.75, 22.2], [3.92, 0.2, 22.68], [3.92, 4.96, 23.37], [5.49, 7.52, 23.91], [3.92, 2.44, 24.15], [3.92, 8.75, 24.58], [5.49, 5.46, 24.57], [5.5, 0.73, 25.01], [5.48, 3.61, 25.49], [3.91, 6.02, 25.93], [3.91, 8.73, 26.9], [3.91, 4.06, 26.99], [5.48, 0.87, 27.01], [5.49, 6.97, 27.3], [3.91, 2.03, 27.42], [5.42, 4.88, 28.06], [8.64, 0.22, 6.98], [7.06, 6.76, 7.56], [8.64, 2.31, 7.73], [8.63, 5.64, 8.04], [7.07, 8.82, 7.89], [7.07, 4.05, 8.09], [7.07, 1.34, 9.08], [8.63, 8.34, 9.51], [8.63, 5.46, 10.03], [8.63, 0.75, 10.43], [7.07, 4.04, 10.44], [7.06, 7.19, 10.82], [8.63, 2.82, 11.12], [7.07, 0.24, 11.64], [7.06, 4.91, 12.33], [8.63, 7.46, 12.81], [7.06, 2.41, 13.03], [7.06, 8.75, 13.48], [8.63, 5.46, 13.54], [8.63, 0.75, 13.88], [8.63, 3.54, 14.47], [7.06, 5.88, 14.99], [7.06, 8.67, 15.57], [7.06, 3.96, 15.92], [8.63, 0.67, 15.97], [8.63, 7.01, 16.43], [7.06, 1.96, 16.64], [8.63, 4.51, 17.13], [8.63, 9.23, 17.88], [7.06, 6.67, 18.36], [8.63, 2.3, 18.58], [8.63, 5.38, 19.03], [7.06, 8.67, 19.09], [7.06, 3.96, 19.44], [7.06, 1.17, 20.02], [8.63, 8.25, 20.54], [8.63, 5.47, 21.12], [8.63, 0.75, 21.47], [7.06, 4.04, 21.52], [7.06, 7.12, 21.98], [8.63, 2.75, 22.2], [7.06, 0.2, 22.68], [7.07, 4.95, 23.38], [8.63, 7.51, 23.91], [7.06, 2.48, 24.17], [7.06, 8.76, 24.56], [8.63, 5.45, 24.61], [8.61, 0.75, 24.94], [8.63, 3.59, 25.52], [7.05, 6.0, 25.97], [7.08, 8.74, 26.97], [7.04, 4.07, 27.13], [8.63, 0.88, 26.92], [8.65, 6.96, 27.39], [7.06, 2.01, 27.45], [8.62, 4.83, 28.04], [7.94, 9.36, 54.05], [5.59, 2.29, 54.45], [5.59, 2.29, 52.11], [3.2, 7.0, 52.07], [7.98, 6.99, 52.08], [5.61, 4.61, 52.08], [5.57, 9.39, 52.08], [5.59, 2.29, 49.79], [3.23, 9.36, 49.62], [7.94, 9.36, 49.56], [5.59, 7.0, 49.45], [5.59, 7.0, 47.12], [7.91, 6.99, 47.12], [3.28, 7.01, 47.12], [5.6, 9.32, 47.12], [5.58, 4.68, 47.12], [5.59, 7.0, 44.8], [7.94, 9.36, 44.67], [3.23, 9.36, 44.66], [5.59, 2.29, 44.53], [5.59, 2.29, 42.21], [3.2, 6.99, 42.21], [7.99, 7.01, 42.21], [5.6, 4.61, 42.21], [5.58, 9.4, 42.21], [5.59, 2.29, 39.88], [3.23, 9.36, 39.75], [7.94, 9.36, 39.75], [5.59, 7.0, 39.62], [5.59, 7.0, 37.29], [7.91, 6.99, 37.29], [3.28, 7.01, 37.3], [5.6, 9.32, 37.29], [5.58, 4.68, 37.3], [5.58, 7.0, 34.97], [7.94, 9.33, 34.89], [3.24, 9.29, 34.77], [5.5, 2.22, 34.84], [5.62, 2.28, 32.52], [3.19, 7.06, 32.04], [7.96, 7.06, 32.0], [5.58, 4.6, 32.61], [5.7, 9.38, 32.48], [0.87, 7.73, 29.72], [8.16, 0.48, 30.52], [3.23, 4.65, 54.05], [0.88, 7.0, 54.45], [0.88, 7.0, 52.11], [7.91, 2.29, 52.07], [3.27, 2.28, 52.08], [0.9, 9.32, 52.08], [0.87, 4.68, 52.08], [0.88, 7.0, 49.79], [7.94, 4.65, 49.62], [3.23, 4.65, 49.56], [0.88, 2.29, 49.45], [0.88, 2.29, 47.12], [3.2, 2.28, 47.12], [7.99, 2.3, 47.12], [0.89, 4.61, 47.12], [0.87, 9.4, 47.12], [0.88, 2.29, 44.8], [3.23, 4.65, 44.67], [7.94, 4.65, 44.66], [0.88, 7.0, 44.53], [0.88, 7.0, 42.21], [7.91, 2.28, 42.21], [3.28, 2.3, 42.21], [0.89, 9.32, 42.21], [0.87, 4.68, 42.21], [0.88, 7.0, 39.88], [7.94, 4.65, 39.75], [3.23, 4.65, 39.75], [0.88, 2.29, 39.62], [0.88, 2.29, 37.29], [3.2, 2.28, 37.29], [7.99, 2.3, 37.3], [0.89, 4.61, 37.29], [0.87, 9.4, 37.3], [0.91, 2.31, 34.98], [3.28, 4.56, 34.84], [7.85, 4.62, 34.92], [0.86, 6.59, 34.28], [0.86, 7.05, 32.02], [7.94, 2.4, 32.72], [3.31, 2.21, 32.41], [0.87, 9.32, 32.61], [0.82, 4.8, 31.54], [5.78, 2.28, 30.2], [3.62, 4.46, 30.28]], "largest_force_eV_per_A": 0.056}, "notes_on_the_results": {"warnings": ["K₂PdCl₆'s bare levels, and so the dipole, are those of its partly filled plane, and may be far from a real surface's. So may the line-up, where the crystals hardly bond."]}, "run_times": ["structure search with the learned potential PET-MAD and D3 (258 atoms): 759 s on 16 vCPUs (AMD EPYC).", "r²SCAN+rVV10 potentials and edges of a bulk crystal in our DFT code, 2 runs (9 to 28 atoms): 6 to 17 s each on 16 vCPUs (AMD EPYC, Intel Xeon).", "HSE06 band edges of a bulk crystal in our DFT code (28 atoms): 17 s on 60 vCPUs (AMD EPYC).", "HSE06 band edges of a bulk crystal in our DFT code (9 atoms): 10 s on 16 vCPUs (AMD EPYC).", "r²SCAN+rVV10 relaxation of a slab in our DFT code, 3 runs (90 to 258 atoms): 124 to 772 s each on 16 vCPUs (AMD EPYC, Intel Xeon).", "r²SCAN+rVV10 single point of a slab in our DFT code, 3 runs (90 to 258 atoms): 27 to 187 s each on 16 vCPUs (AMD EPYC)."]}